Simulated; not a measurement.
{"material": "P4/nmm SnO(001) on C222₁ Y₃TaO₇(010)", "family": "junctions of semiconductors and insulators", "design": {"substrate": "Y3TaO7", "film": "SnO", "fit": 1}, "method": "One abrupt interface between two stoichiometric slabs in vacuum, at 0 K, with the film strained to the substrate. Indices are on the axes of each space group's standard setting. Each crystal was relaxed beforehand in r²SCAN+rVV10 in VASP. The learned potential PET-MAD ranked its faces and endings, and with D3 chose the arrangement, and but for magnetic metals and some other magnets set the film's thinning and inner displacements and each slab's far face, which DFT holds as they are. r²SCAN+rVV10 in our DFT code (PAW, 480 eV, dipole correction) relaxed up to 6 Å on each side of the interface, and the same atoms of each slab alone, for up to three pairs of endings. The values are those of the pair with the highest work of separation less the cost of its two cuts, which is the potential's less what the bare slabs gain in DFT. Band edges are those of the unstrained bulk crystals in HSE06, plus any spin–orbit shift from r²SCAN in VASP, lined up by the atoms' potentials in each slab's middle, and followed to the interface along any field there.", "check_against_measurements": {"summary": "The valence offsets were compared with published measurements on 103 pairs, whatever face was measured, and the conduction offsets on 40, many of them derived from measured gaps. They were 0.91 and 0.93 eV off (root mean square). Half of the valence offsets were within 0.38 eV, but 19 missed by over 1 eV, and the worst by 3.9 eV. Sorted afterwards, those with a face that is said to be made neutral by a partly filled plane, or with a warning of a field, did no better than predicting no change, and those with a gap of over 6 eV were about 1.2 eV off. The work and the dipole are unchecked. About a fifth of the library was added after this comparison: most of its magnets, ordered alloys and semimetals, every crystal of over 24 atoms, and those with Pr, Nd or a noble gas.", "properties": {"valence offset": {"bar": "missed, with a mean error in a change of 0.92 eV, against a bar of 0.35 and 1.76 for predicting no change", "least_change_taken_as_resolved": "0.95 eV"}, "conduction offset": {"bar": "missed, with a mean error in a change of 0.70 eV, against a bar of 0.35 and 1.42 for predicting no change", "least_change_taken_as_resolved": "0.95 eV"}}}, "warnings": ["Nothing tests how far the two crystals would react in time, or whether this interface could be grown. Other faces, endings or oxygen contents can give very different values."], "caution": "Some of these results are doubtful; see the notes after them.", "substrate": {"formula": "Y3TaO7", "space_group": "C222_1", "lattice_lengths_A": [7.451, 10.467, 7.424], "face": "(010)", "cells_in_the_ending": 1, "outer_planes_before_relaxing": "O, Y₂ at 1.3 Å, O₅ at 2.5 Å (the cut goes through a plane of O₆, and leaves it partly filled, with O)", "on_the_relaxed_bare_face": "each element's outermost atom lies at a depth of 0.0 Å for O, 1.3 Å for Y and 3.5 Å for Ta", "hse06_gap_eV": 5.07, "r2scan_rvv10_gap_without_spin_orbit_coupling_eV": 4.06, "spin_orbit_coupling_included": true, "bare_ionisation_energy_eV": 7.04, "bare_electron_affinity_eV": 1.97}, "film": {"formula": "SnO", "space_group": "P4/nmm", "lattice_lengths_A": [3.797, 3.797, 4.771], "face": "(001)", "cells_in_the_ending": 1, "outer_planes_before_relaxing": "Sn, O₂ at 1.2 Å, Sn at 2.3 Å", "on_the_relaxed_bare_face": "each element's outermost atom lies at a depth of 0.0 Å for Sn and 1.2 Å for O", "note": "The lattice lengths are the unstrained crystal's, and the bare levels the strained film's.", "hse06_gap_eV": 0.24, "r2scan_rvv10_gap_without_spin_orbit_coupling_eV": -0.01, "spin_orbit_coupling_included": true, "bare_ionisation_energy_eV": 4.39, "bare_electron_affinity_eV": 4.14}, "fit": "4 cells of SnO(001) on 1 of Y₃TaO₇(010), with [010] along [001], in 55.3 Å² and 168 atoms; the film is strained by −1.9% and −2.2% in the plane and +1.7% along its normal", "values": {"valence_offset_eV": 2.64, "conduction_offset_eV": -2.19, "work_of_separation_J_per_m2": 0.56, "shortest_distance_across_A": 3.0, "interface_dipole_eV": -0.02, "alignment": "straddling (type I), with the lower conduction edge in SnO and the higher valence edge in SnO"}, "standard_errors": {}, "definitions": {"valence_offset_eV": "The film's valence edge less the substrate's.", "conduction_offset_eV": "The film's conduction edge less the substrate's.", "work_of_separation_J_per_m2": "The energy to part the interface into two relaxed slabs, with the film still strained.", "shortest_distance_across_A": "The shortest distance between an atom of the substrate and one of the film.", "interface_dipole_eV": "How far joining raises the film's levels against the substrate's, from where a common vacuum level puts them."}, "search": ["the learned potential PET-MAD, with D3's dispersion, relaxed 32 placings, and has a work of separation of 0.60 J/m² for this one", "Y₃TaO₇ ends, before relaxing and in one cell of its face, in O, Y₂ at 1.3 Å, O₅ at 2.5 Å (the cut goes through a plane of O₆, and leaves it partly filled, with O)", "SnO ends, before relaxing and in one cell of its face, in Sn, O₂ at 1.2 Å, Sn at 2.3 Å"], "other_endings": [], "bonding": "shortest distance across 3.00 Å (Sn–O, the film's atom first); contacts within 1.17 times their covalent radii and 0.7 Å of both atoms' shortest: Sn–Y 7.2 per nm² at 3.35–3.40 Å", "structure": {"cell_A": [[7.424, 0.0, 0.0], [0.0, 7.451, 0.0], [0.0, 0.0, 60.48]], "symbols": "O Y Y O O O O O O Y Y Ta Ta O O O O O O O Y Y Y Y O O O O O O O Y Y Ta Ta O O O O O O O Y Y Y Y O O O O O O O Y Y Ta Ta O O O O O O O Y Y Y Y O O O O O O O Y Y Ta Ta O O O O O O Y Y O Sn O O Sn Sn O O Sn Sn O O Sn Sn O O Sn Sn O O Sn Sn O O Sn Sn O O Sn Sn O O Sn Sn O O Sn Sn O O Sn Sn O O Sn Sn O O Sn Sn O O Sn Sn O O Sn Sn O O Sn Sn O O Sn Sn O O Sn Sn O O Sn Sn O O Sn Sn O O Sn", "substrate_atoms": 88, "positions_from_the_learned_potential_A": [[1.86, 7.44, 7.07], [1.82, 5.82, 8.35], [1.9, 1.61, 8.35], [1.86, 3.72, 9.1], [7.25, 5.87, 9.41], [3.88, 1.57, 9.4], [3.83, 5.86, 9.36], [7.31, 1.58, 9.36], [1.86, 7.45, 9.98], [3.6, 3.93, 10.63], [0.11, 3.52, 10.62], [3.77, 0.02, 10.54], [7.37, 7.42, 10.54], [5.57, 7.45, 11.31], [0.18, 1.53, 11.91], [3.53, 5.93, 11.92], [3.42, 1.3, 12.0], [0.3, 6.17, 12.01], [5.57, 3.73, 11.72], [1.85, 3.73, 11.98], [5.52, 1.73, 13.01], [5.62, 5.72, 13.01], [1.8, 1.94, 13.38], [1.91, 5.51, 13.38], [5.57, 0.0, 14.38], [1.86, 0.0, 14.48], [7.12, 2.35, 14.5], [4.02, 5.1, 14.5], [3.9, 2.2, 14.55], [7.24, 5.25, 14.55], [1.86, 3.73, 15.13], [3.71, 0.19, 15.83], [0.0, 7.26, 15.83], [3.71, 3.73, 15.83], [0.0, 3.72, 15.83], [5.57, 3.73, 16.54], [0.19, 5.25, 17.12], [3.52, 2.2, 17.12], [3.4, 5.1, 17.17], [0.31, 2.35, 17.17], [5.57, 0.0, 17.19], [1.86, 0.0, 17.29], [5.51, 5.46, 18.27], [5.62, 1.99, 18.27], [1.8, 5.72, 18.63], [1.91, 1.73, 18.63], [5.57, 3.73, 19.61], [1.86, 3.73, 19.72], [7.12, 6.08, 19.73], [4.02, 1.37, 19.73], [3.9, 5.93, 19.78], [7.24, 1.52, 19.78], [1.86, 0.0, 20.36], [3.71, 3.92, 21.07], [0.0, 3.53, 21.07], [3.71, 0.01, 21.07], [0.0, 7.44, 21.07], [5.57, 0.0, 21.77], [0.19, 1.52, 22.36], [3.52, 5.93, 22.36], [3.4, 1.37, 22.4], [0.31, 6.08, 22.4], [5.57, 3.73, 22.42], [1.86, 3.73, 22.52], [5.51, 1.78, 23.51], [5.63, 5.67, 23.51], [1.81, 2.0, 23.88], [1.91, 5.45, 23.88], [5.56, 7.45, 24.9], [1.86, 7.45, 25.18], [7.12, 2.45, 24.9], [4.02, 4.99, 24.89], [3.89, 2.2, 24.98], [7.25, 5.25, 24.98], [1.86, 3.73, 25.61], [3.83, 0.22, 26.27], [7.31, 7.22, 26.26], [3.67, 3.76, 26.37], [0.05, 3.69, 26.37], [5.57, 3.72, 26.96], [0.1, 5.31, 27.54], [3.61, 2.14, 27.54], [3.54, 5.31, 27.49], [0.18, 2.15, 27.5], [5.57, 7.45, 27.74], [5.52, 5.38, 28.57], [5.62, 2.07, 28.57], [5.56, 3.72, 29.93], [1.85, 3.72, 53.41], [7.42, 3.72, 52.22], [1.85, 1.86, 52.22], [7.42, 1.86, 51.04], [1.86, 3.72, 48.44], [7.42, 3.72, 47.26], [1.86, 1.86, 47.27], [7.42, 1.85, 46.09], [1.86, 3.72, 43.59], [7.42, 3.72, 42.41], [1.86, 1.86, 42.42], [7.42, 1.85, 41.24], [1.86, 3.72, 38.74], [7.42, 3.72, 37.56], [1.86, 1.86, 37.57], [7.42, 1.85, 36.39], [1.85, 3.72, 33.69], [0.0, 3.72, 32.5], [1.85, 1.85, 32.54], [7.39, 1.83, 31.4], [5.56, 3.72, 53.41], [3.7, 3.72, 52.22], [5.56, 1.86, 52.22], [3.71, 1.86, 51.04], [5.57, 3.72, 48.44], [3.71, 3.72, 47.26], [5.57, 1.86, 47.27], [3.71, 1.85, 46.09], [5.57, 3.72, 43.59], [3.71, 3.72, 42.41], [5.57, 1.86, 42.42], [3.71, 1.85, 41.24], [5.57, 3.72, 38.74], [3.71, 3.72, 37.56], [5.57, 1.86, 37.57], [3.71, 1.85, 36.39], [5.57, 3.73, 33.72], [3.7, 3.73, 32.5], [5.57, 1.85, 32.63], [3.75, 1.84, 31.39], [1.85, 7.45, 53.41], [7.42, 7.45, 52.22], [1.85, 5.58, 52.22], [7.42, 5.58, 51.04], [1.86, 7.44, 48.44], [7.42, 7.44, 47.26], [1.86, 5.58, 47.27], [7.42, 5.58, 46.09], [1.86, 7.44, 43.59], [7.42, 7.44, 42.41], [1.86, 5.58, 42.42], [7.42, 5.58, 41.24], [1.86, 7.44, 38.74], [7.42, 7.44, 37.56], [1.86, 5.58, 37.57], [7.42, 5.58, 36.39], [1.85, 7.45, 33.77], [7.41, 0.0, 32.66], [1.85, 5.6, 32.54], [7.38, 5.61, 31.39], [5.56, 7.45, 53.41], [3.7, 7.45, 52.22], [5.56, 5.58, 52.22], [3.71, 5.58, 51.04], [5.57, 7.44, 48.44], [3.71, 7.44, 47.26], [5.57, 5.58, 47.27], [3.71, 5.58, 46.09], [5.57, 7.44, 43.59], [3.71, 7.44, 42.41], [5.57, 5.58, 42.42], [3.71, 5.58, 41.24], [5.57, 7.44, 38.74], [3.71, 7.44, 37.56], [5.57, 5.58, 37.57], [3.71, 5.58, 36.39], [5.56, 7.45, 33.82], [3.72, 0.0, 32.66], [5.56, 5.6, 32.62], [3.74, 5.62, 31.4]], "relaxed_positions_A": [[1.86, 7.44, 7.07], [1.82, 5.82, 8.35], [1.9, 1.61, 8.35], [1.86, 3.72, 9.1], [7.25, 5.87, 9.41], [3.88, 1.57, 9.4], [3.83, 5.86, 9.36], [7.31, 1.58, 9.36], [1.86, 7.45, 9.98], [3.6, 3.93, 10.63], [0.11, 3.52, 10.62], [3.77, 0.02, 10.54], [7.37, 7.42, 10.54], [5.57, 7.45, 11.31], [0.18, 1.53, 11.91], [3.53, 5.93, 11.92], [3.42, 1.3, 12.0], [0.3, 6.17, 12.01], [5.57, 3.73, 11.72], [1.85, 3.73, 11.98], [5.52, 1.73, 13.01], [5.62, 5.72, 13.01], [1.8, 1.94, 13.38], [1.91, 5.51, 13.38], [5.57, 0.0, 14.38], [1.86, 0.0, 14.48], [7.12, 2.35, 14.5], [4.02, 5.1, 14.5], [3.9, 2.2, 14.55], [7.24, 5.25, 14.55], [1.86, 3.73, 15.13], [3.71, 0.19, 15.83], [0.0, 7.26, 15.83], [3.71, 3.73, 15.83], [0.0, 3.72, 15.83], [5.57, 3.73, 16.54], [0.19, 5.25, 17.12], [3.52, 2.2, 17.12], [3.4, 5.1, 17.17], [0.31, 2.35, 17.17], [5.57, 0.0, 17.19], [1.86, 0.0, 17.29], [5.51, 5.46, 18.27], [5.62, 1.99, 18.27], [1.8, 5.72, 18.63], [1.91, 1.73, 18.63], [5.57, 3.73, 19.61], [1.86, 3.73, 19.72], [7.12, 6.08, 19.73], [4.02, 1.37, 19.73], [3.9, 5.93, 19.78], [7.24, 1.52, 19.78], [1.86, 0.0, 20.36], [3.71, 3.92, 21.07], [0.0, 3.53, 21.07], [3.71, 0.01, 21.07], [0.0, 7.44, 21.07], [5.57, 0.0, 21.77], [0.19, 1.52, 22.36], [3.52, 5.93, 22.36], [3.4, 1.37, 22.4], [0.31, 6.08, 22.4], [5.57, 3.73, 22.42], [1.86, 3.73, 22.52], [5.51, 1.77, 23.49], [5.63, 5.68, 23.49], [1.8, 2.0, 23.89], [1.91, 5.45, 23.89], [5.57, 7.45, 24.89], [1.86, 7.45, 25.16], [7.11, 2.46, 24.89], [4.02, 4.99, 24.88], [3.89, 2.2, 24.98], [7.24, 5.25, 24.98], [1.86, 3.73, 25.62], [3.83, 0.23, 26.25], [7.31, 7.22, 26.25], [3.67, 3.75, 26.36], [0.04, 3.7, 26.36], [5.57, 3.73, 26.97], [0.09, 5.31, 27.53], [3.62, 2.14, 27.53], [3.54, 5.3, 27.49], [0.17, 2.16, 27.5], [5.57, 7.45, 27.72], [5.51, 5.39, 28.57], [5.62, 2.06, 28.57], [5.57, 3.73, 29.93], [1.85, 3.73, 53.27], [7.41, 3.73, 52.08], [1.85, 1.87, 52.08], [7.42, 1.86, 50.9], [1.85, 3.72, 48.3], [7.42, 3.72, 47.12], [1.85, 1.86, 47.13], [7.42, 1.86, 45.95], [1.85, 3.72, 43.45], [7.42, 3.72, 42.27], [1.85, 1.86, 42.28], [7.42, 1.86, 41.1], [1.85, 3.72, 38.6], [7.42, 3.72, 37.42], [1.85, 1.86, 37.43], [7.42, 1.86, 36.25], [1.85, 3.72, 33.69], [0.0, 3.73, 32.5], [1.85, 1.85, 32.53], [7.38, 1.83, 31.41], [5.56, 3.73, 53.27], [3.7, 3.73, 52.08], [5.56, 1.87, 52.08], [3.7, 1.86, 50.9], [5.57, 3.72, 48.3], [3.71, 3.72, 47.12], [5.57, 1.86, 47.13], [3.71, 1.86, 45.95], [5.57, 3.72, 43.45], [3.71, 3.72, 42.27], [5.57, 1.86, 42.28], [3.71, 1.86, 41.1], [5.57, 3.72, 38.6], [3.71, 3.72, 37.42], [5.57, 1.86, 37.43], [3.71, 1.86, 36.25], [5.57, 3.73, 33.73], [3.7, 3.73, 32.5], [5.57, 1.85, 32.63], [3.76, 1.84, 31.4], [1.85, 7.45, 53.27], [7.41, 7.45, 52.08], [1.85, 5.59, 52.08], [7.42, 5.59, 50.9], [1.85, 7.45, 48.3], [7.42, 7.45, 47.12], [1.85, 5.59, 47.13], [7.42, 5.59, 45.95], [1.85, 7.45, 43.45], [7.42, 7.45, 42.27], [1.85, 5.59, 42.28], [7.42, 5.59, 41.1], [1.85, 7.45, 38.6], [7.42, 7.45, 37.42], [1.85, 5.59, 37.43], [7.42, 5.59, 36.25], [1.85, 7.45, 33.76], [7.41, 0.0, 32.66], [1.85, 5.6, 32.53], [7.37, 5.61, 31.4], [5.56, 7.45, 53.27], [3.7, 7.45, 52.08], [5.56, 5.59, 52.08], [3.7, 5.59, 50.9], [5.57, 7.45, 48.3], [3.71, 7.45, 47.12], [5.57, 5.59, 47.13], [3.71, 5.59, 45.95], [5.57, 7.45, 43.45], [3.71, 7.45, 42.27], [5.57, 5.59, 42.28], [3.71, 5.59, 41.1], [5.57, 7.45, 38.6], [3.71, 7.45, 37.42], [5.57, 5.59, 37.43], [3.71, 5.59, 36.25], [5.56, 7.45, 33.83], [3.72, -0.0, 32.66], [5.56, 5.6, 32.63], [3.75, 5.62, 31.41]], "largest_force_eV_per_A": 0.072}, "notes_on_the_results": {"warnings": ["Y₃TaO₇'s bare levels, and so the dipole, are those of its partly filled plane, and may be far from a real surface's. So may the line-up, where the crystals hardly bond.", "r²SCAN all but closes SnO's gap, so its edges are less sure.", "The joined cell has next to no gap in r²SCAN, so the offsets depend on how the states there are filled."]}, "run_times": ["structure search with the learned potential PET-MAD and D3 (168 atoms): 365 s on 16 vCPUs (Intel Xeon).", "r²SCAN+rVV10 potentials and edges of a bulk crystal in our DFT code, 2 runs (4 to 22 atoms): 7 to 15 s each on 16 vCPUs (AMD EPYC, Intel Xeon).", "HSE06 band edges of a bulk crystal in our DFT code (22 atoms): 13 s on 60 vCPUs (AMD EPYC).", "HSE06 band edges of a bulk crystal in our DFT code (4 atoms): 8 s on 16 vCPUs (AMD EPYC).", "r²SCAN+rVV10 relaxation of a slab in our DFT code, 3 runs (80 to 168 atoms): 37 to 301 s each on 16 vCPUs (AMD EPYC, Intel Xeon).", "r²SCAN+rVV10 single point of a slab in our DFT code, 3 runs (80 to 168 atoms): 52 to 246 s each on 16 vCPUs (AMD EPYC, Intel Xeon)."]}